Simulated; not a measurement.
{"formula": "Fr2RaNb2O7", "space_group": "C2/m", "property": "band gap", "method": {"name": "HSE06, without phonons or spin–orbit coupling, but for the values that name the coupling", "program": "dft", "known_error": "In our tests on 25 oxides of early transition metals to which it gave 2 to 4 eV, HSE06 missed the measured gap, mostly an edge of absorption, by 0.4 eV on average, and was usually too wide."}, "notes": ["The change that spin–orbit coupling makes to the gap is from HSE06 made self-consistent with it.", "Coordinates of k are in the reciprocal axes of the conventional cell.", "The remaining notes are on the crystal's structure and ground state.", "Nearly all the compounds of Fr and Ra from which the hull is built are copies of like elements' compounds, so a missing competing phase is likelier than usual."], "structure": {"cell": {"a": 5.88, "b": 5.856, "c": 12.716, "beta": 103.11}, "sites": [["Fr", "4i", 0.191, 0, 0.377], ["Ra", "2a", 0, 0, 0], ["Nb", "4i", 0.3888, 0, 0.8258], ["O", "2b", 0, 0.5, 0], ["O", "4i", 0.3485, 0, 0.6788], ["O", "8j", 0.178, 0.2454, 0.836]], "relaxed_in": "r²SCAN", "starting_structure": "a guess, made by putting other elements into another crystal's structure, with its cell estimated from like compounds, by learned potentials and a fit to DFT's volumes"}, "values": {"band_gap_eV": 3.76, "gap_type": "indirect", "valence_top_at": "zone-boundary point k = (1, 0, −0.5)", "conduction_bottom_at": "Γ", "least_direct_gap_eV": 4.13, "least_direct_gap_at": "Γ", "band_gap_with_spin_orbit_eV": 3.73, "least_direct_gap_with_spin_orbit_eV": 3.95}, "ground_state": {"method": "r²SCAN", "program": "dft", "energy_above_hull_meV_per_atom": 13, "band_gap_eV": 2.77, "band_gap_with_spin_orbit_eV": 2.75, "magnetic_order": "none"}, "run_times": {"this_property": ["HSE06 single point with band energies, 2 runs (12 atoms): 8 s (18 k-points, bands at 2 k-points) and 21 s (48 k-points, bands at 3 k-points) on 16 vCPUs (AMD EPYC).", "HSE06+SOC single point with band energies (12 atoms, 18 k-points, bands at 2 k-points): 9.9 min on 32 vCPUs (Intel Xeon).", "Together these used 5.4 vCPU-hours."]}}